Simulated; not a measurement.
{"formula": "LiSr3OsO6", "space_group": "R-3c", "property": "orbital make-up of the electronic states", "method": {"name": "r²SCAN, with Löwdin's projections of the states", "program": "our DFT code", "known_error": "In our tests on 61 crystals, our DFT code and VASP agreed within 0.05 eV on a centre and 1 point on a share nine times in ten, but another choice of orbitals often changes a share by 10 to 60% of itself, and typically moves a centre by 0.1 eV, or by 0.3 for an early metal's d and 0.7 for a metal's p."}, "notes": ["Our DFT code projects the states on free atoms' orbitals, made orthogonal by Löwdin's method, and our own script averages over energy, so counts and shares are approximate.", "A shell's centre is the mean energy of the middle 80% of its filled states, over all its element's atoms, and its marks are the means around their 10% and 90% points. Its count includes its share of the bonds, so a formally empty shell has one too.", "What a shell has below the lowest energy that is counted, as in the 2s bands of N, O and F, is left out, so its count can be short.", "Energies are from the valence-band top, and states are counted down to −12 eV. A shell may have gaps between its marks, so its centre is a mean and needn't be a level. Weight in a distant band can pull a mark far out, and the centre too.", "The shares of the highest filled and the lowest empty state are means over any states that are degenerate with them. Those within 0.3 eV can differ, since a flatter band nearby can outweigh that state.", "The rest of the states lies in shells that aren't named, such as most elements' outer s, or in no orbital, as between the atoms. Most metals' empty p shells aren't projected on, so their neighbours' counts and shares take in part of that weight.", "The empty d shell of Sr is projected on for the shares, and not for the counts.", "The d shell of Sr is wide enough to take in part of the neighbours' states, so its weight in the filled states can be too high.", "These states are calculated without spin–orbit coupling, which would split Os 5d.", "The remaining notes are on the crystal's structure and ground state.", "With spin–orbit coupling a gap in r²SCAN is usually too narrow, so it needn't be nearer the real one than the gap without.", "The magnetic orders were compared without spin–orbit coupling, which is strong on Os, and can change which is lowest.", "r²SCAN can choose the wrong magnetic order, or give one to a crystal that really has none."], "caution": "The crystal's structure or ground state is in some doubt; see the notes after the results.", "structure": {"cell": {"a": 9.672, "c": 11.131}, "sites": [["Li", "6a", 0, 0, 0.25], ["Sr", "18e", 0.357, 0, 0.25], ["Os", "6b", 0, 0, 0], ["O", "36f", 0.0218, 0.1742, 0.3948]], "relaxed_in": "r²SCAN", "starting_structure": "a guess, made by putting other elements into another crystal's structure, and relaxing or resizing it with learned potentials"}, "values": {"filled_shells": {"Os 5d": {"electrons_per_atom": 5.3, "centre_eV": -4.25, "lower_mark_eV": -5.9, "upper_mark_eV": -0.1}, "O 2p": {"electrons_per_atom": 5.2, "centre_eV": -3.07, "lower_mark_eV": -5.5, "upper_mark_eV": -1.4}}, "shares_within_0.3_eV_of_the_valence_band_top_percent": {"Os 5d": 47, "O 2p": 44, "Sr 4d": 5, "the rest": 3}, "shares_within_0.3_eV_of_the_conduction_band_bottom_percent": {"Os 5d": 62, "O 2p": 28, "Sr 4d": 7, "the rest": 3}, "shares_of_the_highest_filled_state_percent": {"O 2p": 48, "Os 5d": 46, "Sr 4d": 3, "the rest": 4}, "shares_of_the_lowest_empty_state_percent": {"Os 5d": 59, "O 2p": 26, "Sr 4d": 11, "the rest": 3}}, "ground_state": {"method": "r²SCAN", "program": "our DFT code", "energy_above_hull_meV_per_atom": 0, "magnetic_order": "antiferromagnetic"}, "notes_on_the_results": {"notes": ["The remaining notes are on the crystal's structure and ground state.", "Without a U, the gap in r²SCAN of a compound with moments on an open d shell can be several times too narrow."]}, "run_times": {"this_property": ["Our DFT code, r²SCAN single point with density of states, 2 runs (22 atoms, 4×4×4 k-mesh, 9×9×9 k-mesh for the density of states, spin-polarised): 45 s to 2.1 min each on 16 vCPUs.", "Of these, the runs added for the analysis of the shells (methods run: r²SCAN) used 34 vCPU-minutes.", "Of these, the runs added for the analysis of the band edges (methods run: r²SCAN) used 12 vCPU-minutes.", "A calculation may also rest on runs that weren't added for it."]}}